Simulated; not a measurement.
{"material": "Fddd TiGe₂(010) on F-43m InAs(111)A", "family": "metals on semiconductors and insulators", "design": {"substrate": "InAs", "film": "TiGe2", "fit": 1}, "method": "One abrupt interface between two stoichiometric slabs in vacuum, at 0 K, with the film strained to the substrate. Indices are on the axes of each space group's standard setting. Each crystal was relaxed beforehand in r²SCAN+rVV10 in VASP. The learned potential PET-MAD ranked its faces and endings, and with D3 chose the arrangement, and but for magnetic metals and some other magnets set the film's thinning and inner displacements and each slab's far face, which DFT holds as they are. r²SCAN+rVV10 in our DFT code (PAW, 480 eV, dipole correction) relaxed up to 6 Å on each side of the interface, and the same atoms of each slab alone, for up to three pairs of endings. The values are those of the pair with the highest work of separation less the cost of its two cuts, which is the potential's less what the bare slabs gain in DFT. Band edges are those of the unstrained bulk crystals in HSE06, plus any spin–orbit shift from r²SCAN in VASP, lined up by the atoms' potentials in each slab's middle, and followed to the interface along any field there.", "check_against_measurements": {"summary": "The barriers were compared with published measurements on 249 pairs, whatever face was measured and with a pair's two barriers related by its measured gap, and were 0.45 eV off for electrons and 0.53 for holes (root mean square), with the largest misses on wide gaps. Their differences between two substrates under one metal beat predicting none, though for electrons only narrowly without the gaps of over 5 eV, but those between two metals on one substrate didn't: they were 0.44 eV off against 0.38, though 70% of those measured at 0.2 eV or more had the right sign. The works were compared with those of 62 pairs, mostly from liquid drops on ceramics or glass and then raised by 28% (the median by which the solid metals' calculated surface energies exceed their liquids' measured surface tensions), and were 0.76 J/m² too high on average, most of all on nitrides, SiC and diamond, and their differences were worse than predicting none (1.04 against 0.54 J/m²). The dipole is unchecked. Where two metals' barriers were calculated to differ by 0.65 eV or more, the measured difference was typically a third of that, so a ranking of metals is the calculation's, and may not hold in real contacts. The 25 electron barriers that were calculated at 0.6 eV or less, with 1.5 eV or more for holes, were 0.5 eV too low on average. About a fifth of the library was added after this comparison: most of its magnets, ordered alloys and semimetals, every crystal of over 24 atoms, and those with Pr, Nd or a noble gas. Eleven electron barriers with those metals, seven of them Cr's, were then 0.77 eV off, or 0.43 without Cr on BN, which was 2.2 eV too low. Three more were stopped unfinished.", "properties": {"electron barrier": {"bar": "missed, with an error in a change of substrate of 0.63 eV, against a bar of 0.40 and 1.31 for predicting no change", "least_change_taken_as_resolved": "0.65 eV"}, "hole barrier": {"bar": "missed, with an error in a change of substrate of 0.80 eV, against a bar of 0.40 and 1.71 for predicting no change", "least_change_taken_as_resolved": "0.8 eV"}}, "failed": {"a barrier's change between two metals on one substrate": "an error of 0.44 eV, against a bar of 0.40 and 0.38 for predicting no change", "work of separation": "an error in a change of 1.04 J/m², against a bar of 0.45 and 0.54 for predicting no change"}}, "known_limit": "Against measurements of liquid metals on crystals with a gap, this method's works of separation did worse than predicting no change. They are those of ideal, clean faces, and can be many times the measured ones, above all on diamond, SiC and nitrides. Our DFT code often warns that a k-mesh, which is shifted off Γ, lacks the crystal's symmetry. For 107 bulk crystals with that warning, the HSE06 gaps were within 0.1 eV of VASP's. Its effect on the slabs is untested.", "warnings": ["Nothing tests how far the two crystals would react in time, or whether this interface could be grown. Other faces, endings or oxygen contents can give very different values."], "caution": "Some of these results are doubtful; see the notes after them.", "substrate": {"formula": "InAs", "space_group": "F-43m", "lattice_lengths_A": [6.088, 6.088, 6.088], "face": "(111)A", "cells_in_the_ending": 4, "outer_planes_before_relaxing": "As, In₄ at 2.6 Å", "on_the_relaxed_bare_face": "each element's outermost atom lies at a depth of 0.0 Å for As and 1.7 Å for In", "hse06_gap_eV": 0.29, "r2scan_rvv10_gap_without_spin_orbit_coupling_eV": 0.12, "spin_orbit_coupling_included": true, "bare_ionisation_energy_eV": 5.23, "bare_electron_affinity_eV": 4.94}, "film": {"formula": "TiGe2", "space_group": "Fddd", "lattice_lengths_A": [5.016, 8.589, 8.74], "face": "(010)", "cells_in_the_ending": 1, "outer_planes_before_relaxing": "Ge, Ti at 0.7 Å, Ge at 1.4 Å, Ge at 2.1 Å", "on_the_relaxed_bare_face": "each element's outermost atom lies at a depth of 0.0 Å for Ge and 0.8 Å for Ti", "note": "The lattice lengths are the unstrained crystal's, and the bare levels the strained film's.", "bare_work_function_eV": 4.66}, "fit": "3 cells of TiGe₂(010) on 4 of InAs(111)A, with [301] along [10-1], in 64.2 Å² and 110 atoms; the film is strained by −0.9% and −1.5% in the plane and +0.8% along its normal", "values": {"electron_barrier_eV": -0.22, "hole_barrier_eV": 0.51, "work_of_separation_J_per_m2": 1.31, "shortest_distance_across_A": 2.66, "interface_dipole_eV": -0.06}, "standard_errors": {"electron_barrier_eV": 0.22, "hole_barrier_eV": 0.22, "interface_dipole_eV": 0.22}, "definitions": {"electron_barrier_eV": "The substrate's conduction edge less the Fermi level.", "hole_barrier_eV": "The Fermi level less the substrate's valence edge.", "work_of_separation_J_per_m2": "The energy to part the interface into two relaxed slabs, with the film still strained.", "shortest_distance_across_A": "The shortest distance between an atom of the substrate and one of the film.", "interface_dipole_eV": "How far joining raises the film's levels against the substrate's, from where a common vacuum level puts them.", "standard_errors": "Rough allowances for tied endings, a field in a slab, charge in r²SCAN's bands or a semimetal's gap on the k-mesh. They aren't statistical, and leave out the method's own error."}, "search": ["the learned potential PET-MAD, with D3's dispersion, relaxed 32 placings of 2 pairs of endings, and has a work of separation of 1.44 J/m² for this one", "InAs(111)A is made neutral by a partly filled outer plane, and ends, before relaxing and in 4 cells of its face, in As, In₄ at 2.6 Å", "TiGe₂ ends, before relaxing and in one cell of its face, in Ge, Ti at 0.7 Å, Ge at 1.4 Å, Ge at 2.1 Å"], "other_endings": ["in the same DFT with InAs ending in In₃, As₄ at 0.9 Å, which ranks 0.45 J/m² behind: electron barrier −0.16 eV, hole barrier 0.45 eV, dipole +0.62 eV and work of separation 0.71 J/m², with a bare ionisation energy of 4.50 eV for InAs and Ge–As nearest across (its joined cell's furthest atom, of As, moved 0.58 Å; less sure, for charge in r²SCAN's own bands and a negative barrier)"], "bonding": "shortest distance across 2.66 Å (Ge–As, the film's atom first); contacts within 1.17 times their covalent radii and 0.7 Å of both atoms' shortest: Ge–As 4.7 per nm² at 2.66–2.74 Å, Ti–As 3.1 per nm² at 2.68–2.78 Å, Ge–In 4.7 per nm² at 2.74–2.87 Å, Ti–In 1.6 per nm² at 3.16 Å", "structure": {"cell_A": [[8.609, 0.0, 0.0], [-4.305, 7.456, 0.0], [0.0, 0.0, 50.4]], "symbols": "As As As In In In In As As As As In In In In As As As As In In In In As As As As In In In In As As As As In In In In As As As As In In In In As As As As In In In In As Ge Ti Ge Ge Ti Ge Ge Ti Ge Ge Ti Ge Ge Ti Ge Ge Ti Ge Ge Ti Ge Ge Ti Ge Ge Ti Ge Ge Ti Ge Ge Ti Ge Ge Ti Ge Ge Ti Ge Ge Ti Ge Ge Ti Ge Ge Ti Ge Ge Ti Ge Ge Ti Ge", "substrate_atoms": 56, "positions_from_the_learned_potential_A": [[2.1, 6.25, 6.83], [4.31, 2.42, 6.83], [-2.09, 6.24, 6.83], [4.31, 6.98, 8.0], [6.05, 3.96, 8.0], [0.0, 7.45, 8.0], [2.57, 3.97, 8.01], [0.0, 0.02, 10.59], [-2.14, 3.71, 10.6], [0.0, 7.45, 10.63], [2.14, 3.71, 10.6], [2.17, 1.23, 11.48], [-0.0, 4.98, 11.48], [6.44, 1.23, 11.48], [4.3, 4.97, 11.49], [2.15, 1.24, 14.12], [-0.0, 4.97, 14.12], [6.46, 1.24, 14.12], [4.3, 4.97, 14.12], [4.3, 2.49, 14.99], [2.15, 6.21, 14.99], [0.0, 2.49, 14.99], [-2.15, 6.21, 14.99], [4.3, 2.49, 17.63], [2.15, 6.21, 17.63], [0.0, 2.49, 17.63], [-2.15, 6.21, 17.63], [-2.15, 3.73, 18.51], [4.3, 7.46, 18.51], [2.15, 3.73, 18.51], [-0.0, 7.46, 18.51], [-2.15, 3.73, 21.14], [4.3, 7.46, 21.14], [2.15, 3.73, 21.14], [-0.0, 7.46, 21.14], [0.0, 4.97, 22.02], [2.15, 1.24, 22.02], [4.3, 4.97, 22.02], [6.46, 1.24, 22.02], [0.0, 4.97, 24.66], [2.15, 1.24, 24.66], [4.3, 4.97, 24.66], [6.46, 1.24, 24.66], [2.17, 6.23, 25.53], [4.31, 2.49, 25.54], [-2.16, 6.21, 25.56], [-0.01, 2.48, 25.43], [2.2, 6.32, 28.19], [4.31, 2.56, 28.21], [-2.12, 6.16, 28.24], [-0.09, 2.42, 28.02], [0.1, 0.02, 29.15], [-2.08, 3.7, 29.25], [4.29, 0.07, 29.05], [2.05, 3.76, 28.78], [0.63, 4.14, 31.03], [2.8, 5.33, 43.57], [0.66, 1.62, 42.83], [-3.66, 6.59, 42.32], [7.11, 0.38, 41.69], [2.8, 5.36, 40.76], [0.65, 1.63, 40.09], [-3.65, 6.6, 39.42], [7.11, 0.38, 38.69], [2.8, 5.35, 37.97], [0.65, 1.62, 37.23], [-3.67, 6.6, 36.5], [7.1, 0.39, 35.78], [2.8, 5.36, 35.08], [0.65, 1.6, 34.37], [0.69, 4.09, 33.73], [7.06, 0.41, 32.88], [2.73, 5.34, 32.29], [0.55, 1.43, 31.51], [2.8, 0.36, 43.57], [4.96, 4.1, 42.83], [4.95, 1.62, 42.32], [2.8, 2.87, 41.69], [2.8, 0.38, 40.76], [4.96, 4.11, 40.09], [4.96, 1.63, 39.42], [2.8, 2.87, 38.69], [2.8, 0.38, 37.97], [4.96, 4.11, 37.23], [4.96, 1.62, 36.5], [2.8, 2.88, 35.81], [2.8, 0.4, 35.11], [4.96, 4.11, 34.41], [-3.69, 6.57, 33.55], [2.82, 2.85, 32.75], [2.76, 0.37, 32.37], [5.02, 4.33, 31.6], [-1.5, 2.85, 43.57], [0.66, 6.59, 42.83], [0.65, 4.11, 42.32], [-1.5, 5.35, 41.69], [-1.5, 2.87, 40.76], [0.65, 6.6, 40.09], [0.65, 4.11, 39.42], [-1.5, 5.35, 38.69], [-1.5, 2.87, 37.97], [0.65, 6.59, 37.23], [0.65, 4.11, 36.56], [-1.5, 5.35, 35.81], [-1.5, 2.86, 35.08], [0.64, 6.61, 34.39], [4.92, 1.66, 33.55], [-1.49, 5.38, 33.0], [-1.42, 2.95, 32.3], [0.64, 6.71, 31.58]], "relaxed_positions_A": [[2.1, 6.25, 6.83], [4.31, 2.42, 6.83], [-2.09, 6.24, 6.83], [4.31, 6.98, 8.0], [6.05, 3.96, 8.0], [0.0, 7.45, 8.0], [2.57, 3.97, 8.01], [0.0, 0.02, 10.59], [-2.14, 3.71, 10.6], [0.0, 7.45, 10.63], [2.14, 3.71, 10.6], [2.17, 1.23, 11.48], [-0.0, 4.98, 11.48], [6.44, 1.23, 11.48], [4.3, 4.97, 11.49], [2.15, 1.24, 14.12], [0.0, 4.97, 14.12], [6.46, 1.24, 14.12], [4.3, 4.97, 14.12], [4.3, 2.49, 14.99], [2.15, 6.21, 14.99], [0.0, 2.49, 14.99], [-2.15, 6.21, 14.99], [4.3, 2.49, 17.63], [2.15, 6.21, 17.63], [0.0, 2.49, 17.63], [-2.15, 6.21, 17.63], [-2.15, 3.73, 18.51], [4.3, 7.46, 18.51], [2.15, 3.73, 18.51], [0.0, 7.46, 18.51], [-2.15, 3.73, 21.14], [4.3, 7.46, 21.14], [2.15, 3.73, 21.14], [0.0, 7.46, 21.14], [0.0, 4.97, 22.02], [2.15, 1.24, 22.02], [4.3, 4.97, 22.02], [6.46, 1.24, 22.02], [0.0, 4.97, 24.66], [2.15, 1.24, 24.66], [4.3, 4.97, 24.66], [6.46, 1.24, 24.66], [2.17, 6.23, 25.56], [4.31, 2.49, 25.57], [-2.16, 6.21, 25.58], [-0.01, 2.48, 25.42], [2.22, 6.32, 28.21], [4.3, 2.53, 28.24], [-2.12, 6.11, 28.24], [-0.1, 2.42, 27.99], [0.14, 0.04, 29.16], [-2.08, 3.65, 29.32], [4.28, 0.03, 29.07], [2.03, 3.74, 28.76], [0.58, 4.14, 30.98], [2.79, 5.34, 43.64], [0.65, 1.63, 42.9], [-3.67, 6.6, 42.39], [7.09, 0.39, 41.76], [2.79, 5.36, 40.83], [0.64, 1.64, 40.15], [-3.66, 6.61, 39.49], [7.1, 0.39, 38.76], [2.79, 5.36, 38.03], [0.64, 1.63, 37.3], [-3.67, 6.61, 36.51], [7.1, 0.39, 35.85], [2.79, 5.38, 35.14], [0.64, 1.62, 34.38], [0.67, 4.1, 33.71], [7.07, 0.41, 32.81], [2.69, 5.34, 32.34], [0.6, 1.46, 31.52], [2.79, 0.37, 43.64], [4.95, 4.11, 42.9], [4.94, 1.63, 42.39], [2.79, 2.88, 41.76], [2.79, 0.39, 40.83], [4.94, 4.12, 40.15], [4.95, 1.64, 39.49], [2.79, 2.88, 38.76], [2.79, 0.39, 38.03], [4.95, 4.12, 37.3], [4.94, 1.63, 36.5], [2.78, 2.9, 35.86], [2.79, 0.41, 35.17], [4.93, 4.11, 34.47], [-3.71, 6.59, 33.62], [2.85, 2.88, 32.86], [2.76, 0.4, 32.45], [5.01, 4.37, 31.65], [-1.51, 2.86, 43.64], [0.65, 6.6, 42.9], [0.64, 4.11, 42.39], [-1.51, 5.36, 41.76], [-1.51, 2.88, 40.83], [0.64, 6.61, 40.15], [0.64, 4.12, 39.49], [-1.51, 5.36, 38.76], [-1.51, 2.87, 38.03], [0.64, 6.6, 37.3], [0.63, 4.12, 36.58], [-1.51, 5.35, 35.85], [-1.5, 2.87, 35.12], [0.63, 6.6, 34.43], [4.96, 1.65, 33.61], [-1.51, 5.39, 33.0], [-1.4, 2.95, 32.33], [0.62, 6.73, 31.62]], "largest_force_eV_per_A": 0.031}, "notes_on_the_results": {"warnings": ["InAs's bare levels, and so the dipole, are those of its partly filled plane, and may be far from a real surface's. So may the line-up, where the crystals hardly bond.", "r²SCAN all but closes InAs's gap, so its edges are less sure.", "The Fermi level has reached r²SCAN's own conduction band, whose carriers hold it back, so the barriers are less sure. The edges are read just behind the relaxed atoms.", "A negative barrier's size isn't reliable, since the edges were corrected after the charge had settled, and the k-mesh misses the band's extremum. It means that there is little or no barrier, and that the other is about the gap.", "The joined cell has rearranged, moving an atom of As in InAs by 1.8 Å, and another search could end elsewhere.", "Alone, the slab of InAs has rearranged, moving an atom of As by 2.6 Å. Its bare levels are that slab's, and the work is measured against it."]}, "run_times": ["structure search with the learned potential PET-MAD and D3 (110 atoms): 249 s on 16 vCPUs (AMD EPYC).", "r²SCAN+rVV10 potentials and edges of a bulk crystal in our DFT code (2 atoms): 4 s on 16 vCPUs (AMD EPYC).", "HSE06 band edges of a bulk crystal in our DFT code (2 atoms): 6 s on 16 vCPUs (AMD EPYC).", "r²SCAN+rVV10 relaxation of a slab in our DFT code, 5 runs (54 to 110 atoms): 59 to 308 s each on 16 vCPUs (AMD EPYC, Intel Xeon).", "r²SCAN+rVV10 single point of a slab in our DFT code, 5 runs (54 to 110 atoms): 34 to 314 s each on 16 vCPUs (AMD EPYC)."]}